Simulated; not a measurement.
{"material": "Pm-3m BaMoO₃(110) on F-43m BP(110)", "family": "metals on semiconductors and insulators", "design": {"substrate": "BP", "film": "BaMoO3", "fit": 1}, "method": "One abrupt interface between two stoichiometric slabs in vacuum, at 0 K, with the film strained to the substrate. Indices are on the axes of each space group's standard setting. Each crystal was relaxed beforehand in r²SCAN+rVV10 in VASP. The learned potential PET-MAD ranked its faces and endings, and with D3 chose the arrangement, and but for magnetic metals and some other magnets set the film's thinning and inner displacements and each slab's far face, which DFT holds as they are. r²SCAN+rVV10 in our DFT code (PAW, 480 eV, dipole correction) relaxed up to 6 Å on each side of the interface, and the same atoms of each slab alone, for up to three pairs of endings. The values are those of the pair with the highest work of separation less the cost of its two cuts, which is the potential's less what the bare slabs gain in DFT. Band edges are those of the unstrained bulk crystals in HSE06, plus any spin–orbit shift from r²SCAN in VASP, lined up by the atoms' potentials in each slab's middle, and followed to the interface along any field there.", "check_against_measurements": {"summary": "The barriers were compared with published measurements on 249 pairs, whatever face was measured and with a pair's two barriers related by its measured gap, and were 0.45 eV off for electrons and 0.53 for holes (root mean square), with the largest misses on wide gaps. Their differences between two substrates under one metal beat predicting none, though for electrons only narrowly without the gaps of over 5 eV, but those between two metals on one substrate didn't: they were 0.44 eV off against 0.38, though 70% of those measured at 0.2 eV or more had the right sign. The works were compared with those of 62 pairs, mostly from liquid drops on ceramics or glass and then raised by 28% (the median by which the solid metals' calculated surface energies exceed their liquids' measured surface tensions), and were 0.76 J/m² too high on average, most of all on nitrides, SiC and diamond, and their differences were worse than predicting none (1.04 against 0.54 J/m²). The dipole is unchecked. Where two metals' barriers were calculated to differ by 0.65 eV or more, the measured difference was typically a third of that, so a ranking of metals is the calculation's, and may not hold in real contacts. The 25 electron barriers that were calculated at 0.6 eV or less, with 1.5 eV or more for holes, were 0.5 eV too low on average. About a fifth of the library was added after this comparison: most of its magnets, ordered alloys and semimetals, every crystal of over 24 atoms, and those with Pr, Nd or a noble gas. Eleven electron barriers with those metals, seven of them Cr's, were then 0.77 eV off, or 0.43 without Cr on BN, which was 2.2 eV too low. Three more were stopped unfinished.", "properties": {"electron barrier": {"bar": "missed, with an error in a change of substrate of 0.63 eV, against a bar of 0.40 and 1.31 for predicting no change", "least_change_taken_as_resolved": "0.65 eV"}, "hole barrier": {"bar": "missed, with an error in a change of substrate of 0.80 eV, against a bar of 0.40 and 1.71 for predicting no change", "least_change_taken_as_resolved": "0.8 eV"}}, "failed": {"a barrier's change between two metals on one substrate": "an error of 0.44 eV, against a bar of 0.40 and 0.38 for predicting no change", "work of separation": "an error in a change of 1.04 J/m², against a bar of 0.45 and 0.54 for predicting no change"}}, "known_limit": "Against measurements of liquid metals on crystals with a gap, this method's works of separation did worse than predicting no change. They are those of ideal, clean faces, and can be many times the measured ones, above all on diamond, SiC and nitrides. Our DFT code often warns that a k-mesh, which is shifted off Γ, lacks the crystal's symmetry. For 107 bulk crystals with that warning, the HSE06 gaps were within 0.1 eV of VASP's. Its effect on the slabs is untested.", "warnings": ["Nothing tests how far the two crystals would react in time, or whether this interface could be grown. Other faces, endings or oxygen contents can give very different values."], "caution": "Some of these results are doubtful; see the notes after them.", "substrate": {"formula": "BP", "space_group": "F-43m", "lattice_lengths_A": [4.527, 4.527, 4.527], "face": "(110)", "cells_in_the_ending": 1, "outer_planes_before_relaxing": "BP, BP at 1.6 Å", "on_the_relaxed_bare_face": "each element's outermost atom lies at a depth of 0.0 Å for P and 0.5 Å for B", "hse06_gap_eV": 1.95, "r2scan_rvv10_gap_without_spin_orbit_coupling_eV": 1.38, "spin_orbit_coupling_included": false, "bare_ionisation_energy_eV": 6.09, "bare_electron_affinity_eV": 4.14}, "film": {"formula": "BaMoO3", "space_group": "Pm-3m", "lattice_lengths_A": [4.03, 4.03, 4.03], "face": "(110)", "cells_in_the_ending": 1, "outer_planes_before_relaxing": "O, BaMoO at 1.4 Å, O₂ at 2.8 Å (the cut goes through a plane of O₂, and leaves it partly filled, with O)", "on_the_relaxed_bare_face": "each element's outermost atom lies at a depth of 0.0 Å for O, 1.1 Å for Ba and 1.4 Å for Mo", "note": "The lattice lengths are the unstrained crystal's, and the bare levels the strained film's.", "bare_work_function_eV": 3.66}, "fit": "2 cells of BaMoO₃(110) on 3 of BP(110), with [1-10] along [1-1-2], in 43.5 Å² and 134 atoms; the film is strained by −2.7% and −2.7% in the plane and +2.3% along its normal", "values": {"electron_barrier_eV": 1.33, "hole_barrier_eV": 0.62, "work_of_separation_J_per_m2": 1.66, "shortest_distance_across_A": 1.44, "interface_dipole_eV": -1.8}, "standard_errors": {}, "definitions": {"electron_barrier_eV": "The substrate's conduction edge less the Fermi level.", "hole_barrier_eV": "The Fermi level less the substrate's valence edge.", "work_of_separation_J_per_m2": "The energy to part the interface into two relaxed slabs, with the film still strained.", "shortest_distance_across_A": "The shortest distance between an atom of the substrate and one of the film.", "interface_dipole_eV": "How far joining raises the film's levels against the substrate's, from where a common vacuum level puts them."}, "search": ["the learned potential PET-MAD, with D3's dispersion, relaxed 32 placings, and has a work of separation of 1.67 J/m² for this one", "BP ends, before relaxing and in one cell of its face, in BP, BP at 1.6 Å", "BaMoO₃ ends, before relaxing and in one cell of its face, in O, BaMoO at 1.4 Å, O₂ at 2.8 Å (the cut goes through a plane of O₂, and leaves it partly filled, with O)"], "other_endings": [], "bonding": "shortest distance across 1.44 Å (O–B, the film's atom first); contacts within 1.17 times their covalent radii and 0.7 Å of both atoms' shortest: O–B 4.6 per nm² at 1.44–1.47 Å, Mo–P 2.3 per nm² at 2.89 Å, Ba–B 2.3 per nm² at 3.08 Å, Ba–P 4.6 per nm² at 3.12–3.25 Å", "structure": {"cell_A": [[3.201, 4.527, 0.0], [-6.402, 4.527, 0.0], [0.0, 0.0, 50.4]], "symbols": "B P B P B P B P B P B P B P B P B P B P B P B P B P B P B P B P B P B P B P B P B P B P B P B P B P B P B P B P B P B P B P B P B P B P B P B P B P B P B P B P B P B P O Ba Mo O O O Ba Mo O O O Ba Mo O O O Ba Mo O O O Ba Mo O O O Ba Mo O O O Ba Mo O O O Ba Mo O O O Ba Mo O O O Ba Mo O O", "substrate_atoms": 84, "positions_from_the_learned_potential_A": [[-1.6, 6.56, 7.33], [-3.2, 5.61, 6.86], [-3.2, 4.53, 8.58], [-4.8, 3.43, 8.6], [-1.6, 6.79, 10.21], [-3.2, 5.66, 10.2], [-3.2, 4.53, 11.81], [-1.6, 7.92, 11.81], [-1.6, 6.79, 13.41], [-3.2, 5.66, 13.41], [-3.2, 4.53, 15.01], [-4.8, 3.4, 15.01], [-1.6, 6.79, 16.61], [-3.2, 5.66, 16.61], [-3.2, 4.53, 18.21], [-4.8, 3.4, 18.21], [-1.6, 6.79, 19.81], [-3.2, 5.66, 19.81], [-3.2, 4.53, 21.41], [-4.8, 3.4, 21.41], [-1.61, 6.78, 23.0], [-3.2, 5.65, 23.01], [-3.21, 4.5, 24.6], [-1.62, 7.9, 24.6], [-1.63, 6.73, 26.17], [-3.22, 5.61, 26.18], [-3.34, 4.52, 27.84], [-1.69, 7.8, 27.79], [-4.8, 6.56, 7.33], [0.0, 1.09, 6.86], [0.0, 0.0, 8.58], [1.6, 3.43, 8.6], [-4.8, 6.79, 10.21], [0.0, 1.13, 10.2], [0.0, 0.0, 11.81], [1.6, 3.4, 11.81], [1.6, 2.26, 13.41], [-0.0, 1.13, 13.41], [0.0, 0.0, 15.01], [1.6, 3.4, 15.01], [1.6, 2.26, 16.61], [-0.0, 1.13, 16.61], [0.0, 0.0, 18.21], [1.6, 3.4, 18.21], [1.6, 2.26, 19.81], [-0.0, 1.13, 19.81], [0.0, 0.0, 21.41], [1.6, 3.4, 21.41], [-4.8, 6.79, 22.99], [-0.0, 1.14, 23.0], [3.19, 4.53, 24.59], [1.6, 3.4, 24.57], [-4.77, 6.76, 26.14], [-0.0, 1.21, 26.19], [-3.21, 8.81, 27.37], [1.61, 3.39, 27.67], [-1.6, 2.03, 7.33], [0.0, 5.61, 6.86], [0.0, 4.53, 8.58], [-1.6, 3.43, 8.6], [-1.6, 2.26, 10.21], [0.0, 5.66, 10.2], [-0.0, 4.53, 11.81], [-1.6, 3.4, 11.81], [-1.6, 2.26, 13.41], [-0.0, 5.66, 13.41], [-0.0, 4.53, 15.01], [-1.6, 3.4, 15.01], [-1.6, 2.26, 16.61], [-0.0, 5.66, 16.61], [-0.0, 4.53, 18.21], [-1.6, 3.4, 18.21], [-1.6, 2.26, 19.81], [-0.0, 5.66, 19.81], [-0.0, 4.53, 21.41], [-1.6, 3.4, 21.41], [-1.59, 2.27, 23.03], [0.0, 5.66, 23.02], [0.02, 4.55, 24.64], [-1.59, 3.41, 24.66], [-1.6, 2.33, 26.32], [0.02, 5.71, 26.24], [0.06, 4.61, 27.86], [-1.57, 3.46, 28.03], [0.35, 5.11, 43.54], [-0.37, 0.69, 42.29], [-0.32, 4.16, 42.2], [1.19, 2.9, 42.15], [-1.24, 2.86, 40.75], [0.36, 5.1, 40.65], [1.17, 2.87, 39.26], [-2.01, 1.76, 39.27], [-0.42, 0.62, 39.28], [0.38, 5.15, 37.81], [-1.22, 2.89, 37.81], [-0.42, 0.62, 36.35], [-0.42, 4.02, 36.35], [1.18, 2.89, 36.35], [-1.22, 2.89, 34.89], [0.38, 5.15, 34.89], [1.18, 2.89, 33.44], [-2.0, 1.74, 33.42], [-0.41, 0.63, 33.47], [0.43, 5.1, 31.99], [-1.22, 2.82, 31.99], [-0.45, 0.64, 30.29], [-0.44, 4.02, 30.54], [1.13, 2.85, 30.5], [0.3, 5.28, 29.14], [-2.85, 7.38, 43.54], [-3.57, 2.95, 42.29], [-3.52, 6.42, 42.2], [-2.01, 5.16, 42.15], [-4.44, 5.13, 40.75], [-2.84, 7.37, 40.65], [-2.03, 5.14, 39.26], [-5.21, 4.03, 39.27], [-3.62, 2.89, 39.28], [-2.82, 7.42, 37.81], [-4.42, 5.15, 37.81], [-3.62, 2.89, 36.35], [-3.62, 6.28, 36.35], [-2.02, 5.15, 36.35], [-4.41, 5.14, 34.89], [-2.81, 7.41, 34.89], [-2.01, 5.15, 33.46], [-5.23, 4.03, 33.43], [-3.62, 2.88, 33.42], [-2.85, 7.48, 31.97], [-4.42, 5.2, 31.98], [-3.58, 2.87, 30.58], [-3.61, 6.26, 30.57], [-1.98, 5.18, 30.72], [-3.79, 5.32, 28.97]], "relaxed_positions_A": [[-1.6, 6.56, 7.33], [-3.2, 5.61, 6.86], [-3.2, 4.53, 8.58], [-4.8, 3.43, 8.6], [-1.6, 6.79, 10.21], [-3.2, 5.66, 10.2], [-3.2, 4.53, 11.81], [-1.6, 7.92, 11.81], [-1.6, 6.79, 13.41], [-3.2, 5.66, 13.41], [-3.2, 4.53, 15.01], [-4.8, 3.4, 15.01], [-1.6, 6.79, 16.61], [-3.2, 5.66, 16.61], [-3.2, 4.53, 18.21], [-4.8, 3.4, 18.21], [-1.6, 6.79, 19.81], [-3.2, 5.66, 19.81], [-3.2, 4.53, 21.41], [-4.8, 3.4, 21.41], [-1.61, 6.78, 23.01], [-3.21, 5.65, 23.01], [-3.22, 4.5, 24.61], [-1.62, 7.9, 24.61], [-1.64, 6.73, 26.17], [-3.23, 5.6, 26.2], [-3.36, 4.52, 27.88], [-1.71, 7.79, 27.81], [-4.8, 6.56, 7.33], [0.0, 1.09, 6.86], [0.0, 0.0, 8.58], [1.6, 3.43, 8.6], [-4.8, 6.79, 10.21], [0.0, 1.13, 10.2], [0.0, 0.0, 11.81], [1.6, 3.4, 11.81], [1.6, 2.26, 13.41], [0.0, 1.13, 13.41], [0.0, 0.0, 15.01], [1.6, 3.4, 15.01], [1.6, 2.26, 16.61], [0.0, 1.13, 16.61], [0.0, 0.0, 18.21], [1.6, 3.4, 18.21], [1.6, 2.26, 19.81], [0.0, 1.13, 19.81], [0.0, 0.0, 21.41], [1.6, 3.4, 21.41], [-4.81, 6.79, 22.99], [-0.01, 1.14, 23.0], [3.18, 4.52, 24.59], [1.59, 3.39, 24.58], [-4.79, 6.75, 26.13], [-0.02, 1.2, 26.2], [-3.24, 8.79, 27.34], [1.57, 3.36, 27.71], [-1.6, 2.03, 7.33], [0.0, 5.61, 6.86], [0.0, 4.53, 8.58], [-1.6, 3.43, 8.6], [-1.6, 2.26, 10.21], [0.0, 5.66, 10.2], [0.0, 4.53, 11.81], [-1.6, 3.4, 11.81], [-1.6, 2.26, 13.41], [0.0, 5.66, 13.41], [0.0, 4.53, 15.01], [-1.6, 3.4, 15.01], [-1.6, 2.26, 16.61], [0.0, 5.66, 16.61], [0.0, 4.53, 18.21], [-1.6, 3.4, 18.21], [-1.6, 2.26, 19.81], [0.0, 5.66, 19.81], [0.0, 4.53, 21.41], [-1.6, 3.4, 21.41], [-1.6, 2.27, 23.04], [-0.0, 5.66, 23.02], [0.01, 4.55, 24.64], [-1.6, 3.42, 24.66], [-1.61, 2.34, 26.32], [0.01, 5.7, 26.25], [0.06, 4.61, 27.86], [-1.57, 3.49, 28.02], [0.43, 5.11, 43.57], [-0.29, 0.69, 42.32], [-0.24, 4.16, 42.23], [1.27, 2.9, 42.19], [-1.16, 2.86, 40.79], [0.43, 5.1, 40.68], [1.25, 2.87, 39.29], [-1.93, 1.76, 39.31], [-0.34, 0.62, 39.31], [0.46, 5.15, 37.84], [-1.14, 2.88, 37.84], [-0.34, 0.62, 36.39], [-0.34, 4.02, 36.38], [1.26, 2.89, 36.39], [-1.14, 2.89, 34.93], [0.46, 5.15, 34.93], [1.26, 2.9, 33.47], [-1.92, 1.75, 33.45], [-0.33, 0.63, 33.49], [0.5, 5.11, 32.04], [-1.13, 2.84, 32.05], [-0.37, 0.64, 30.27], [-0.35, 4.01, 30.59], [1.22, 2.84, 30.58], [0.35, 5.26, 29.15], [-2.77, 7.38, 43.57], [-3.49, 2.95, 42.32], [-3.44, 6.42, 42.23], [-1.93, 5.16, 42.19], [-4.36, 5.12, 40.79], [-2.77, 7.37, 40.68], [-1.95, 5.13, 39.29], [-5.13, 4.02, 39.31], [-3.54, 2.89, 39.31], [-2.74, 7.41, 37.84], [-4.34, 5.15, 37.84], [-3.54, 2.89, 36.39], [-3.54, 6.28, 36.38], [-1.94, 5.15, 36.39], [-4.33, 5.15, 34.94], [-2.74, 7.41, 34.92], [-1.93, 5.15, 33.49], [-5.14, 4.03, 33.46], [-3.54, 2.88, 33.45], [-2.77, 7.47, 31.97], [-4.35, 5.19, 32.01], [-3.49, 2.85, 30.56], [-3.54, 6.24, 30.63], [-1.91, 5.16, 30.74], [-3.81, 5.31, 29.01]], "largest_force_eV_per_A": 0.016}, "notes_on_the_results": {"warnings": ["The joined cell has rearranged, moving an atom of O in BaMoO₃ by 2.4 Å, and another search could end elsewhere.", "Alone, the slab of BaMoO₃ has rearranged, moving an atom of O by 2.8 Å. Its bare levels are that slab's, and the work is measured against it."]}, "run_times": ["structure search with the learned potential PET-MAD and D3 (134 atoms): 509 s on 16 vCPUs (AMD EPYC).", "r²SCAN+rVV10 potentials and edges of a bulk crystal in our DFT code (2 atoms): 6 s on 16 vCPUs (Intel Xeon).", "HSE06 band edges of a bulk crystal in our DFT code (2 atoms): 7 s on 16 vCPUs (Intel Xeon).", "r²SCAN+rVV10 relaxation of a slab in our DFT code, 3 runs (50 to 134 atoms): 64 to 358 s each on 16 vCPUs (Intel Xeon).", "r²SCAN+rVV10 single point of a slab in our DFT code, 3 runs (50 to 134 atoms): 56 to 301 s each on 16 vCPUs (Intel Xeon)."]}